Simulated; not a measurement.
{"formula": "Fr5Br4Cl", "space_group": "Immm", "property": "relaxed structure and formation energy", "method": {"name": "r²SCAN+rVV10", "program": "dft", "known_error": "On compounds with a large volume per atom in our tests, it missed measured formation enthalpies by 0.06 eV per atom and volumes by 1.7% on average."}, "notes": ["A learned potential took the relaxation's first steps, and DFT finished it. No distortion of lower symmetry was looked for, except any that an order of spins or orbitals brings, so the crystal may be unstable against one.", "The values with spin–orbit coupling rest on a further run, with no atom moved. All the others leave it out.", "The hull is built from a list of measured and predicted phases of these elements, in the same method. Most of those were relaxed by a learned potential and then loosely by DFT, which in a few left the potential's cell as it was.", "A label such as Fr1 counts that element's sites, in the structure's order.", "The formation energy is relative to bcc Fr (a calculated form, as the solid has never been made), solid Br₂ and Cl₂ molecules.", "Our list of phases has no other structure of this formula, so none was compared.", "Nearly all the compounds of Fr from which the hull is built are copies of like elements' compounds, so a missing competing phase is likelier than usual.", "Francium has no stable isotope, so this crystal is radioactive.", "The gap of a halide in r²SCAN+rVV10 is typically 25 to 35% too narrow, by our tests.", "With spin–orbit coupling a gap in r²SCAN+rVV10 is usually too narrow, so it needn't be nearer the real one than the gap without."], "structure": {"cell": {"a": 5.161, "b": 7.314, "c": 25.858}, "sites": [["Fr", "2a", 0, 0, 0], ["Fr", "4i", 0, 0, 0.2018], ["Fr", "4i", 0, 0, 0.4056], ["Br", "4j", 0.5, 0, 0.1004], ["Br", "4j", 0.5, 0, 0.3035], ["Cl", "2d", 0.5, 0, 0.5]], "relaxed_in": "r²SCAN+rVV10", "before_relaxation": {"source": "a guess, made by putting other elements into another crystal's structure, with its cell estimated from like compounds, by learned potentials and a fit to DFT's volumes", "space_group": "Immm", "cell": {"a": 5.224, "b": 7.413, "c": 26.23}, "sites": [["Fr", "2a", 0, 0, 0], ["Fr", "4i", 0, 0, 0.2019], ["Fr", "4i", 0, 0, 0.4062], ["Br", "4j", 0.5, 0, 0.1008], ["Br", "4j", 0.5, 0, 0.304], ["Cl", "2d", 0.5, 0, 0.5]]}}, "values": {"formation_energy_eV_per_atom": -1.992, "energy_above_hull_meV_per_atom": 56, "band_gap_eV": 4.33, "gap_is_direct": true, "least_direct_gap_eV": 4.33, "density_g_per_cm3": 5.0, "volume_Å3_per_atom": 48.81, "magnetic_order": "none", "formation_energy_with_spin_orbit_eV_per_atom": -1.992, "band_gap_with_spin_orbit_eV": 4.13, "least_direct_gap_with_spin_orbit_eV": 4.23, "dimensions_of_bonding": 3, "is_polar": false, "nearest_neighbours_Å": {"Fr–Cl": 3.55, "Fr–Br": 3.66}, "neighbours": {"Fr1": "2 Cl at 3.66 Å and 4 Br at 3.66 Å [FrCl₂Br₄ octahedron]", "Fr2": "6 Br (2 at 3.66 and 4 at 3.68 Å) [FrBr₆ octahedron]", "Fr3": "2 Cl at 3.55 Å and 4 Br (2 at 3.66 and 2 at 3.69 Å) [FrCl₂Br₄ octahedron]", "Br1": "6 Fr (4 at 3.66 and 2 at 3.68 Å)", "Br2": "6 Fr (2 at 3.66, 2 at 3.68 and 2 at 3.69 Å)", "Cl": "6 Fr (4 at 3.55 and 2 at 3.66 Å)"}, "lowest_mixture_of_other_formulas": [{"formula": "FrBr", "space_group": "Pm-3m", "share_of_atoms": 0.8, "formation_energy_eV_per_atom": -1.992, "structure_is_by_analogy": true}, {"formula": "FrCl", "space_group": "Pm-3m", "share_of_atoms": 0.2, "formation_energy_eV_per_atom": -2.266, "structure_is_by_analogy": true}], "energy_above_that_mixture_meV_per_atom": 56}, "notes_on_the_results": {"notes": ["The relaxed crystal is itself among the listed phases, one built by analogy with a form of Cs₅Br₄Cl.", "No moments survive from a start with parallel spins.", "The band gap is direct, at Γ. The valence bands are as high at the zone-boundary point k = (0, 0, 1), to within 0.01 eV. Here k is in the reciprocal axes of the conventional cell."]}, "run_times": {"relaxation_and_ground_state": ["The learned potential PET-MAD, first guess at the structure, which DFT may not use (10 atoms): 10 s on 4 vCPUs (AMD EPYC).", "r²SCAN+rVV10 single point, 2 runs (10 atoms): 38 s (15 k-points) and 87 s (25 k-points, spin-polarised) on 4 vCPUs (Intel Xeon).", "r²SCAN+rVV10 relaxation (10 atoms, 25 k-points, 8 steps): 3.4 min on 4 vCPUs (Intel Xeon).", "r²SCAN+rVV10 relaxation (10 atoms, 80 k-points, 2 steps): 37 s on 16 vCPUs (Intel Xeon).", "r²SCAN+rVV10 single point with band energies (10 atoms, 25 k-points, bands at 36 k-points): 23 s on 16 vCPUs (Intel Xeon).", "r²SCAN+rVV10 single point with band energies (10 atoms, 25 k-points, bands at 8 k-points): 65 s on 4 vCPUs (Intel Xeon).", "r²SCAN+rVV10+SOC single point with band energies, 2 runs (10 atoms, 15 k-points): 45 s (bands at 9 k-points) and 8.6 min (with a search for the band edges over many further k-points) on 16 vCPUs.", "Together these used 3.2 vCPU-hours."]}}